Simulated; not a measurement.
{"reaction": "Mo(CH2CHCH2)Cp(CO)2 + SiH2Cl2 → Mo(SiHCl2)Cp(CO)2 + CH3CHCH2", "what": "Silylation in the gas: the SiHCl2 of SiH2Cl2 takes the place of CH2CHCH2 on Mo, and that leaves with its H.", "abbreviations": {"Cp": "cyclopentadienyl, C5H5", "CH2CHCH2": "allyl"}, "about": "One reaction of two uncharged molecules in the gas. The first is a precursor for atomic layer or chemical vapour deposition, a fragment of one or the product of its earlier exchanges, and the other a co-reactant, etchant, by-product or radical that it may meet. Such reactions run where doses overlap, and are only analogues of those on a surface. The reaction was listed by rule, so the same pair may react faster in another way, and its molecules may never have been made. Each is taken as a monomer, though some, such as BH3 and many of Al's, dimerise. Formulas show which atoms are joined, and no multiple bonds.", "method": {"program": "PySCF 2.15.1, in Gaussian basis sets with density fitting. Elements beyond Kr have scalar-relativistic core potentials, and lighter ones no relativity.", "search": "The learned potential OrbMol-v2 searched each molecule's shapes, conformers and spins. It sought the path from random guesses with the bonds half made, and by drawing the free molecules together, and followed each saddle down on both sides. Isomers of one complex are taken to interconvert freely.", "structures": "The lowest few forms of each molecule and the lowest path's saddles were relaxed in ωB97X-D3(BJ), in def2-TZVP with def2-SVP on C and H. So were that path's intermediates, and the reactants' complex and the deepest one where the potential binds them by over 34 kJ/mol, in one whole spin. That functional also gave the harmonic vibrations (by finite differences), the dipoles, the Mayer bond orders and the Hirshfeld charges, whose free atoms are spherical, spin-restricted Hartree–Fock ones.", "energies": "Single points on those structures in def2-TZVPD, with no counterpoise correction. ωB97M-V is the main method, and each molecule has the spin that is lowest in it. Open shells are unrestricted, and so is a singlet saddle, pair's complex or molecule with a partly filled d shell, where ωB97X-D3(BJ) finds that lower. Those states were tested for stability only in that functional, from which the others start. The d⁰ molecules of Cr, Ru and Os were tested too, unless a doubt says otherwise, but are taken as open shells only where all four functionals prefer that by 8 kJ/mol or more, since exact exchange favours it. Other singlet molecules are restricted and untested. r²SCAN has no exact exchange, and usually puts barriers too low. Spin–orbit coupling is left out, but for the levels of free O, OH and halogen atoms, which are from separate first-order PBE0 runs in our DFT code.", "thermal_terms": "Ideal gases at 1 bar, of rigid rotors with unscaled harmonic vibrations, each in one conformer. The entropy of modes under about 100 cm⁻¹ is damped by Grimme's formula. All the methods share these terms.", "rates": "Transition-state theory from the free reactants over each saddle, with Eckart's tunnelling. That is in series with their meeting, as hard spheres 5 Å across, and with the products' parting, by detailed balance with such a meeting (or for a single product, with its falling apart at kT/h). They're forward rates, in the limit of high pressure, with any complex in a steady state. An error of 10 kJ/mol changes one eightfold at 300 °C. The shared entropies' error can be tenfold too, and isn't in the spread."}, "known_errors": ["Against measurements on small molecules, ωB97M-V missed three of our five marks. Its reaction enthalpies are off by 7 kJ/mol on average (8%) in 27 cases with no transition metal, which passed, and by 20 (24%) in 14 with one, which missed. Its 16 rates of abstraction are off threefold on average, which passed. Its 12 other rates are off twentyfold, and their changes between like cases by 106%, which missed. The worst are its only two of transition metals: Ti(NMe2)4 with NH3 is ten million times too slow, for no known reason, and Fe(CO)4 with H2, which changes spin, 20,000 times too fast. Its 20 activation energies are off by 7 kJ/mol (42%), which missed. In that order CCSD(T), which lacks that Ti case, is off by 6%, 16%, elevenfold, eightfold and 21%. Four more cases have no calculated rate. Nearly all the rates are of silanes and germanes, and none is of Mo, W, Ru, Rh or Ir, nor of an exchange between centres, a silylation, an addition to an oxo or a transfer of O.", "In 47 random cases with a rate, most of them small, a separate search from other random starts gave one over ten times higher in 1 (2%), by 300,000 times, and over ten times lower in 2.", "DFT refines only the potential's lowest saddle for a stage, unless that fails. "], "molecules": {"Mo(CH2CHCH2)Cp(CO)2": {"spin": "singlet", "reacting_bonds": ["Mo–C 2.20 Å, order 0.59; summed over that group's 3 donor atoms, 1.98"], "charges_e": ["Mo +0.38"], "dipole_D": 3.95, "symmetry_number": 1}, "SiH2Cl2": {"spin": "singlet", "reacting_bonds": ["H–Si 1.47 Å, order 0.94"], "dipole_D": 1.23, "symmetry_number": 2}, "Mo(SiHCl2)Cp(CO)2": {"spin": "singlet", "reacting_bonds": ["Mo–Si 2.28 Å, order 1.17"], "charges_e": ["Mo +0.24"], "dipole_D": 3.72, "symmetry_number": 1}, "CH3CHCH2": {"spin": "singlet", "reacting_bonds": ["H–C 1.10 Å, order 0.96"], "dipole_D": 0.39, "symmetry_number": 1}}, "reaction_enthalpy_at_298_K_kJ_mol": {"ωB97M-V": -0.1, "PW6B95-D3(BJ)": -0.8, "PBE0-D3(BJ)": 0.0, "r²SCAN-D4": 7.9, "range": "8.7 kJ/mol, of values near zero", "signs": "too near zero to tell"}, "of_which_zero_point_kJ_mol": -3.0, "reaction_entropy_at_298_K_J_mol_K": 26.0, "ωB97M-V_reaction_free_energy_at_1_bar_kJ_mol": {"100 °C": -9.2, "200 °C": -10.9, "300 °C": -12.6, "400 °C": -14.0}, "paths": [{"whole_spin": "singlet", "tries": 200, "path": "The lowest found. A lower one may exist.", "stages": [{"imaginary_mode_cm-1": "428i", "enthalpy_over_the_free_reactants_at_298_K_kJ_mol": {"ωB97M-V": 92.3, "PW6B95-D3(BJ)": 88.3, "PBE0-D3(BJ)": 79.6, "r²SCAN-D4": 86.2, "range": "12.7 kJ/mol, 15% of their mean size", "signs": "agree"}, "of_which_zero_point_kJ_mol": -2.7, "entropy_at_298_K_J_mol_K": -167.6, "parting": ["Mo–C 2.39 Å, order 0.77; summed over that group's 3 donor atoms, 0.83", "H–Si 1.77 Å, order 0.36"], "forming": ["Mo–Si 2.49 Å, order 0.73", "H–C 1.65 Å, order 0.22"], "other_bonds_between_the_two": ["Mo–H 1.70 Å, order 0.43", "C–Si 2.60 Å, order 0.13"], "charge_on_the_first_reactants_atoms_e": 0.18, "structure_Å": "Mo 0.00 0.00 0.00; C 0.25 3.45 2.21; H -0.65 3.34 2.82; H 1.09 4.00 2.67; C 0.33 2.97 0.97; H 1.26 3.13 0.40; C -0.76 2.24 0.26; H -0.96 2.69 -0.72; H -1.69 2.32 0.85; C 1.43 0.10 1.82; H 2.12 0.93 1.96; C 1.70 -1.11 1.11; H 2.64 -1.37 0.61; C 0.54 -1.92 1.18; H 0.41 -2.91 0.74; C -0.44 -1.24 1.95; H -1.44 -1.60 2.21; C 0.11 0.01 2.34; H -0.40 0.79 2.91; C 1.02 1.09 -1.31; O 1.63 1.72 -2.05; C 0.00 -1.04 -1.67; O 0.05 -1.68 -2.62; Cl -3.72 -0.21 0.91; Si -2.33 -0.68 -0.56; H -2.44 -2.16 -0.65; H -1.49 0.82 -0.12; Cl -3.12 0.03 -2.32"}], "lowest_complexes_found": [{"what": "the products' complex", "enthalpy_over_the_free_reactants_at_298_K_kJ_mol": {"ωB97M-V": -67.3, "PW6B95-D3(BJ)": -67.5, "PBE0-D3(BJ)": -75.4, "r²SCAN-D4": -66.2, "range": "9.2 kJ/mol, 13% of their mean size", "signs": "agree"}, "entropy_at_298_K_J_mol_K": -179.5, "parting": ["Mo–C 2.31 Å, order 0.69; summed over that group's 3 donor atoms, 1.32", "H–Si 5.25 Å, order 0.00"], "forming": ["Mo–Si 2.49 Å, order 0.86", "H–C 1.10 Å, order 0.96"], "other_bonds_between_the_two": ["C–Si 2.58 Å, order 0.14"], "charge_on_the_first_reactants_atoms_e": 0.14}]}], "rates": {"°C": [100, 200, 300, 400], "log10_rate_constant_cm3_per_molecule_and_s": {"ωB97M-V": [-28.1, -25.3, -23.4, -22.1], "PW6B95-D3(BJ)": [-27.6, -24.9, -23.1, -21.8], "PBE0-D3(BJ)": [-26.4, -23.9, -22.3, -21.1], "r²SCAN-D4": [-27.3, -24.6, -22.9, -21.6], "range": [1.7, 1.4, 1.1, 1.0]}, "ωB97M-V_log10_chance_per_collision": [-18.6, -15.8, -14.0, -12.7], "ωB97M-V_limited_at_300_°C_by": "a saddle", "ωB97M-V_tunnelling_factor_at_the_highest_saddle": [1.1, 1.1, 1.1, 1.0]}, "doubts": ["Some of these results are doubtful; see the notes after them."], "notes_on_the_results": {"doubts": ["On the potential the singlet saddle's descent towards the products stops in a strained form, about 24 kJ/mol over them. The way between the two wasn't sought, so the barrier may be higher.", "On the potential the singlet saddle's descent towards the reactants stops in a strained form, about 80 kJ/mol over them. The way between the two wasn't sought, so the barrier may be higher.", "In the product an atom bridges the metal and a Si (Si–H 1.74 Å, order 0.47), which its formula doesn't show."]}, "run_times": ["search over shapes, conformers and spins, with the learned potential OrbMol-v2, 4 runs (5 to 23 atoms): 13 to 249 s each on 4 vCPUs (AMD EPYC, Intel Xeon).", "ωB97X-D3(BJ) relaxations and vibrations, and single points in four functionals, in PySCF (23 atoms): 2,942 s on 8 vCPUs (Intel Xeon).", "ωB97X-D3(BJ) relaxations and vibrations, and single points in four functionals, in PySCF, 2 runs (5 to 9 atoms): 66 to 117 s each on 4 vCPUs (AMD EPYC).", "ωB97X-D3(BJ) relaxations and vibrations, and single points in four functionals, in PySCF (19 atoms): 4,470 s on 16 vCPUs (AMD EPYC).", "search for a reaction's path, with the learned potential OrbMol-v2, 2 runs (28 atoms): 1,178 to 2,085 s each on 16 vCPUs (AMD EPYC).", "ωB97X-D3(BJ) saddle search and vibrations, and single points in four functionals, in PySCF (28 atoms): 7,117 s on 16 vCPUs (Intel Xeon).", "ωB97X-D3(BJ) relaxation of a complex, its vibrations, and single points in four functionals, in PySCF (28 atoms): 5,221 s on 16 vCPUs (AMD EPYC)."]}